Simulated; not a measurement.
{"formula": "CaGa6", "space_group": "P4/mmm", "property": "orbital make-up of the electronic states", "method": {"name": "r²SCAN, with Löwdin's projections of the states", "program": "our DFT code", "known_error": "In our tests on 61 crystals, our DFT code and VASP agreed within 0.05 eV on a centre and 1 point on a share nine times in ten, but another choice of orbitals often changes a share by 10 to 60% of itself, and typically moves a centre by 0.1 eV, or by 0.3 for an early metal's d and 0.7 for a metal's p."}, "notes": ["Our DFT code projects the states on free atoms' orbitals, made orthogonal by Löwdin's method, and our own script averages over energy, so counts and shares are approximate.", "A shell's centre is the mean energy of the middle 80% of its filled states, over all its element's atoms, and its marks are the means around their 10% and 90% points. Its count includes its share of the bonds, so a formally empty shell has one too.", "Energies are from the Fermi level, and states are counted down to −17 eV. A shell may have gaps between its marks, so its centre is a mean and needn't be a level. Weight in a distant band can pull a mark far out, and the centre too.", "Densities of states are of both spins, and are converged to about 5%, except beside narrow peaks and in dips. Those at the Fermi level are averaged over about 0.1 eV, so beside a steep edge they take in its tail.", "The rest of the states lies in shells that aren't named, such as most elements' outer s, or in no orbital, as between the atoms. Most metals' empty p shells aren't projected on, so their neighbours' counts and shares take in part of that weight.", "The empty d shell of Ca is projected on for the shares, and not for the counts.", "The d shell of Ca is wide enough to take in part of the neighbours' states, so its weight at the Fermi level can be too high."], "structure": {"cell": {"a": 4.263, "c": 7.665}, "sites": [["Ca", "1a", 0, 0, 0], ["Ga", "2h", 0.5, 0.5, 0.1598], ["Ga", "4i", 0, 0.5, 0.3402]], "relaxed_in": "r²SCAN", "starting_structure": "a guess, made by putting other elements into another crystal's structure, and relaxing or resizing it with learned potentials"}, "values": {"filled_shells": {"Ga 4s": {"electrons_per_atom": 1.0, "centre_eV": -6.83, "lower_mark_eV": -10.3, "upper_mark_eV": -2.6}, "Ga 4p": {"electrons_per_atom": 2.2, "centre_eV": -3.67, "lower_mark_eV": -8.6, "upper_mark_eV": -0.9}}, "states_at_the_fermi_level_per_eV_per_atom": 0.27, "mean_states_per_eV_per_atom_in_ranges_from_the_fermi_level": {"−1.5 to 0 eV": 0.29, "−0.3 to 0 eV": 0.25, "0 to 0.3 eV": 0.29, "0 to 1.5 eV": 0.32}, "shares_at_the_fermi_level_percent": {"Ga 4p": 62, "Ca 3d": 23, "Ga 4s": 12, "the rest": 3}, "states_at_the_fermi_level_per_eV_per_atom_of_its_element": {"Ca 3d": 0.44, "Ga 4s": 0.036, "Ga 4p": 0.2}}, "ground_state": {"method": "r²SCAN", "program": "our DFT code", "energy_above_hull_meV_per_atom": 14, "magnetic_order": "none"}, "notes_on_the_results": {"notes": ["Within 1.5 eV of the Fermi level the density of states, per eV and atom and averaged over about 0.1 eV, is highest (0.57) at the upper end of that range. Within 1.5 eV of the Fermi level it is lowest (0.18) at −0.50 eV."]}, "run_times": {"this_property": ["Our DFT code, r²SCAN single point with density of states, 2 runs (7 atoms, 320 k-points, 2,304-point k-mesh for the density of states): 34 to 36 s each on 4 vCPUs (AMD EPYC).", "Of these, the runs added for the analysis of the shells (methods run: r²SCAN) used 2.4 vCPU-minutes.", "Of these, the runs added for the analysis of the Fermi level (methods run: r²SCAN) used 2.3 vCPU-minutes.", "A calculation may also rest on runs that weren't added for it."]}}